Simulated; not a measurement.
{"series": "Reactions at a model of a silanol on nitride (silicon nitride, as Si(OH)(NH2)3), at its H–OSi(NH2)3: exchange", "what_changes": "the molecule", "about": "These values are gathered from the members' own records, and the series may have further members that aren't given here. A pair of members is compared in the methods that have both. The methods disagree on it if two put it in opposite orders, each by more than any stated margin, and it's otherwise too close to tell if one is within that margin. Signs are counted likewise. A percentage is null where the mean size is within the margin. Agreement between methods doesn't show that they're right.", "quantities": [{"quantity": "the reaction's enthalpy at 298 K, in kJ/mol", "methods_and_checks": ["Single points in def2-TZVPD in PySCF, on ωB97X-D3(BJ) structures (or in a few cases ωB97X-V's) that the learned potential OrbMol-v2 proposed, with harmonic thermal terms. Each is one reaction of free molecules in the gas, which was listed by rule, and the pair may react faster in another way. Against measurements on small molecules, ωB97M-V missed three of our five marks. Its reaction enthalpies are off by 7 kJ/mol on average (8%) in 27 cases with no transition metal, which passed, and by 20 (24%) in 14 with one, which missed. Its 16 rates of abstraction are off threefold on average, which passed. Its 12 other rates are off twentyfold, and their changes between like cases by 106%, which missed. The worst are its only two of transition metals: Ti(NMe2)4 with NH3 is ten million times too slow, for no known reason, and Fe(CO)4 with H2, which changes spin, 20,000 times too fast. Its 20 activation energies are off by 7 kJ/mol (42%), which missed. In that order CCSD(T), which lacks that Ti case, is off by 6%, 16%, elevenfold, eightfold and 21%. Four more cases have no calculated rate. Nearly all the rates are of silanes and germanes, and none is of Mo, W, Ru, Rh or Ir, nor of an exchange between centres, a silylation, an addition to an oxo or a transfer of O. The second reactant is a small molecule that stands for one site of a surface, and its other groups only cap the bonds that would go on into the solid. It's free in the gas, so it lacks the solid's stiffness, crowding and neighbouring sites, and a cap that bends round and binds can set a value or a trend. Each molecule is taken as a monomer, though some dimerise, as many of Al's do. No site's model was checked against a measurement on a surface. So a small difference between two sites may be chance."], "members": [{"member": "Al(CH3)3 + Si(OH)(NH2)3 → Al(OSi(NH2)3)(CH3)2 + CH4", "note": "In the product the new group has bent back and binds the metal again (Al–N 2.06 Å, order 0.53), which lowers its enthalpy and entropy. A surface may not allow that, unless it's by a neighbouring group of the site itself. Its own record has other doubts.", "ωB97M-V": -207.7, "PW6B95-D3(BJ)": -214.2, "PBE0-D3(BJ)": -206.8, "r²SCAN-D4": -214.6}, {"member": "Al(CH3CH(CH3)O)(CH3)2 + Si(OH)(NH2)3 → Al(CH3CH(CH3)O)(OSi(NH2)3)(CH3) + CH4", "note": "In the product the new group has bent back and binds the metal again (Al–N 2.05 Å, order 0.56), which lowers its enthalpy and entropy. A surface may not allow that, unless it's by a neighbouring group of the site itself. Its own record has other doubts.", "ωB97M-V": -204.6, "PW6B95-D3(BJ)": -212.6, "PBE0-D3(BJ)": -204.5, "r²SCAN-D4": -211.3}, {"member": "Al(CH3CH(CH3)O)(CH3)2 + Si(OH)(NH2)3 → Al(OSi(NH2)3)(CH3)2 + CH3CH(CH3)OH", "note": "In the product the new group has bent back and binds the metal again (Al–N 2.06 Å, order 0.53), which lowers its enthalpy and entropy. A surface may not allow that, unless it's by a neighbouring group of the site itself.", "ωB97M-V": -60.9, "PW6B95-D3(BJ)": -65.5, "PBE0-D3(BJ)": -65.8, "r²SCAN-D4": -63.9}, {"member": "CoCp(CO)2 + Si(OH)(NH2)3 → Co(OSi(NH2)3)(CO)2 + CpH (Cp is cyclopentadienyl, C5H5) (Co(OSi(NH2)3)(CO)2 as a triplet)", "note": "In the product the new group has bent back and binds the metal again (Co–N 2.17 Å, order 0.33), which lowers its enthalpy and entropy. A surface may not allow that, unless it's by a neighbouring group of the site itself. Its own record has other doubts.", "ωB97M-V": 69.3, "PW6B95-D3(BJ)": 78.8, "PBE0-D3(BJ)": 76.8, "r²SCAN-D4": 109.6}, {"member": "CoCp2 + Si(OH)(NH2)3 → Co(OSi(NH2)3)Cp + CpH (Cp is cyclopentadienyl, C5H5) (Co(OSi(NH2)3)Cp as a quartet)", "note": "In the product the new group has bent back and binds the metal again (Co–N 2.15 Å, order 0.41), which lowers its enthalpy and entropy. A surface may not allow that, unless it's by a neighbouring group of the site itself. Its own record has other doubts.", "ωB97M-V": 42.9, "PW6B95-D3(BJ)": 55.5, "PBE0-D3(BJ)": 45.1, "r²SCAN-D4": 90.7}, {"member": "Hf(CH3)2Cp2 + Si(OH)(NH2)3 → Hf(OSi(NH2)3)(CH3)2Cp + CpH (Cp is cyclopentadienyl, C5H5)", "note": "In the product the new group has bent back and binds the metal again (Hf–N 2.43 Å, order 0.35), which lowers its enthalpy and entropy. A surface may not allow that, unless it's by a neighbouring group of the site itself. Its own record has other doubts.", "ωB97M-V": -6.6, "PW6B95-D3(BJ)": -1.8, "PBE0-D3(BJ)": -4.9, "r²SCAN-D4": -12.0}, {"member": "Hf(CH3)2Cp2 + Si(OH)(NH2)3 → Hf(OSi(NH2)3)(CH3)Cp2 + CH4 (Cp is cyclopentadienyl, C5H5)", "ωB97M-V": -192.1, "PW6B95-D3(BJ)": -197.3, "PBE0-D3(BJ)": -188.5, "r²SCAN-D4": -195.6}, {"member": "Hf(CH3O)(MeCp)2(CH3) + Si(OH)(NH2)3 → Hf(OSi(NH2)3)(CH3O)(MeCp)(CH3) + MeCpH (MeCp is methylcyclopentadienyl, C6H7)", "ωB97M-V": -19.2, "PW6B95-D3(BJ)": -12.1, "PBE0-D3(BJ)": -21.7, "r²SCAN-D4": -27.1}, {"member": "Hf(CH3O)(MeCp)2(CH3) + Si(OH)(NH2)3 → Hf(OSi(NH2)3)(CH3O)(MeCp)2 + CH4 (MeCp is methylcyclopentadienyl, C6H7)", "ωB97M-V": -185.1, "PW6B95-D3(BJ)": -188.4, "PBE0-D3(BJ)": -180.1, "r²SCAN-D4": -188.5}, {"member": "Hf(CH3O)(MeCp)2(CH3) + Si(OH)(NH2)3 → Hf(OSi(NH2)3)(MeCp)2(CH3) + CH3OH (MeCp is methylcyclopentadienyl, C6H7)", "note": "Its own record has doubts.", "ωB97M-V": -28.0, "PW6B95-D3(BJ)": -27.8, "PBE0-D3(BJ)": -28.6, "r²SCAN-D4": -24.4}, {"member": "Hf(CH3O)3Cp + Si(OH)(NH2)3 → Hf(OSi(NH2)3)(CH3O)2Cp + CH3OH (Cp is cyclopentadienyl, C5H5)", "note": "Its own record has doubts.", "ωB97M-V": -22.5, "PW6B95-D3(BJ)": -22.2, "PBE0-D3(BJ)": -21.4, "r²SCAN-D4": -19.1}, {"member": "Hf(CH3O)3Cp + Si(OH)(NH2)3 → Hf(OSi(NH2)3)(CH3O)3 + CpH (Cp is cyclopentadienyl, C5H5)", "note": "In the product the new group has bent back and binds the metal again (Hf–N 2.44 Å, order 0.32), which lowers its enthalpy and entropy. A surface may not allow that, unless it's by a neighbouring group of the site itself.", "ωB97M-V": -22.0, "PW6B95-D3(BJ)": -14.5, "PBE0-D3(BJ)": -18.2, "r²SCAN-D4": -23.2}, {"member": "Hf(MeCp)2(CH3)2 + Si(OH)(NH2)3 → Hf(OSi(NH2)3)(MeCp)(CH3)2 + MeCpH (MeCp is methylcyclopentadienyl, C6H7)", "note": "In the product the new group has bent back and binds the metal again (Hf–N 2.43 Å, order 0.34), which lowers its enthalpy and entropy. A surface may not allow that, unless it's by a neighbouring group of the site itself. Its own record has other doubts.", "ωB97M-V": -8.6, "PW6B95-D3(BJ)": -4.2, "PBE0-D3(BJ)": -8.3, "r²SCAN-D4": -16.0}, {"member": "Hf(MeCp)2(CH3)2 + Si(OH)(NH2)3 → Hf(OSi(NH2)3)(MeCp)2(CH3) + CH4 (MeCp is methylcyclopentadienyl, C6H7)", "ωB97M-V": -197.8, "PW6B95-D3(BJ)": -202.7, "PBE0-D3(BJ)": -195.0, "r²SCAN-D4": -201.8}, {"member": "Hf(N(CH3)2)3Cp + Si(OH)(NH2)3 → Hf(OSi(NH2)3)(N(CH3)2)2Cp + HN(CH3)2 (Cp is cyclopentadienyl, C5H5)", "ωB97M-V": -94.0, "PW6B95-D3(BJ)": -93.9, "PBE0-D3(BJ)": -91.1, "r²SCAN-D4": -92.6}, {"member": "Hf(N(CH3)2)3Cp + Si(OH)(NH2)3 → Hf(OSi(NH2)3)(N(CH3)2)3 + CpH (Cp is cyclopentadienyl, C5H5)", "note": "In the product the new group has bent back and binds the metal again (Hf–N 2.51 Å, order 0.29), which lowers its enthalpy and entropy. A surface may not allow that, unless it's by a neighbouring group of the site itself.", "ωB97M-V": -14.7, "PW6B95-D3(BJ)": -7.3, "PBE0-D3(BJ)": -11.9, "r²SCAN-D4": -15.3}, {"member": "Hf(N(CH3)2)4 + Si(OH)(NH2)3 → Hf(OSi(NH2)3)(N(CH3)2)3 + HN(CH3)2", "note": "In the product the new group has bent back and binds the metal again (Hf–N 2.51 Å, order 0.29), which lowers its enthalpy and entropy. A surface may not allow that, unless it's by a neighbouring group of the site itself.", "ωB97M-V": -99.1, "PW6B95-D3(BJ)": -97.8, "PBE0-D3(BJ)": -90.9, "r²SCAN-D4": -92.8}, {"member": "HfCl4 + Si(OH)(NH2)3 → Hf(OSi(NH2)3)Cl3 + HCl", "note": "In the product the new group has bent back and binds the metal again (Hf–N 2.41 Å, order 0.38), which lowers its enthalpy and entropy. A surface may not allow that, unless it's by a neighbouring group of the site itself. Its own record has other doubts.", "ωB97M-V": -49.3, "PW6B95-D3(BJ)": -45.6, "PBE0-D3(BJ)": -43.3, "r²SCAN-D4": -42.0}, {"member": "HfCp2Cl2 + Si(OH)(NH2)3 → Hf(OSi(NH2)3)Cp2Cl + HCl (Cp is cyclopentadienyl, C5H5)", "note": "Its own record has doubts.", "ωB97M-V": 5.6, "PW6B95-D3(BJ)": 8.5, "PBE0-D3(BJ)": 11.6, "r²SCAN-D4": 7.5}, {"member": "HfCp2Cl2 + Si(OH)(NH2)3 → Hf(OSi(NH2)3)CpCl2 + CpH (Cp is cyclopentadienyl, C5H5)", "note": "In the product the new group has bent back and binds the metal again (Hf–N 2.40 Å, order 0.39), which lowers its enthalpy and entropy. A surface may not allow that, unless it's by a neighbouring group of the site itself.", "ωB97M-V": -32.3, "PW6B95-D3(BJ)": -26.0, "PBE0-D3(BJ)": -30.2, "r²SCAN-D4": -38.5}, {"member": "HfCpCl3 + Si(OH)(NH2)3 → Hf(OSi(NH2)3)Cl3 + CpH (Cp is cyclopentadienyl, C5H5)", "note": "In the product the new group has bent back and binds the metal again (Hf–N 2.41 Å, order 0.38), which lowers its enthalpy and entropy. A surface may not allow that, unless it's by a neighbouring group of the site itself.", "ωB97M-V": -26.7, "PW6B95-D3(BJ)": -20.5, "PBE0-D3(BJ)": -23.7, "r²SCAN-D4": -31.9}, {"member": "HfCpCl3 + Si(OH)(NH2)3 → Hf(OSi(NH2)3)CpCl2 + HCl (Cp is cyclopentadienyl, C5H5)", "note": "In the product the new group has bent back and binds the metal again (Hf–N 2.40 Å, order 0.39), which lowers its enthalpy and entropy. A surface may not allow that, unless it's by a neighbouring group of the site itself. Its own record has other doubts.", "ωB97M-V": -21.4, "PW6B95-D3(BJ)": -21.5, "PBE0-D3(BJ)": -15.1, "r²SCAN-D4": -15.0}, {"member": "HfI4 + Si(OH)(NH2)3 → Hf(OSi(NH2)3)I3 + HI", "note": "In the product the new group has bent back and binds the metal again (Hf–N 2.41 Å, order 0.40), which lowers its enthalpy and entropy. A surface may not allow that, unless it's by a neighbouring group of the site itself. Its own record has other doubts.", "ωB97M-V": -71.1, "PW6B95-D3(BJ)": -59.5, "PBE0-D3(BJ)": -57.3, "r²SCAN-D4": -58.8}, {"member": "Mo(MeCp)(CO)2(NO) + Si(OH)(NH2)3 → Mo(OSi(NH2)3)(CO)2(NO) + MeCpH (MeCp is methylcyclopentadienyl, C6H7)", "note": "In the product the new group has bent back and binds the metal again (Mo–N 2.28 Å, order 0.40), which lowers its enthalpy and entropy. A surface may not allow that, unless it's by a neighbouring group of the site itself. Its own record has other doubts.", "ωB97M-V": 85.1, "PW6B95-D3(BJ)": 81.2, "PBE0-D3(BJ)": 78.2, "r²SCAN-D4": 69.9}, {"member": "Mo(N(CH3)2)4 + Si(OH)(NH2)3 → Mo(OSi(NH2)3)(N(CH3)2)3 + HN(CH3)2 (Mo(OSi(NH2)3)(N(CH3)2)3 as a triplet)", "note": "In the product the new group has bent back and binds the metal again (Mo–N 2.39 Å, order 0.33), which lowers its enthalpy and entropy. A surface may not allow that, unless it's by a neighbouring group of the site itself. Its own record has other doubts.", "ωB97M-V": -33.7, "PW6B95-D3(BJ)": -35.3, "PBE0-D3(BJ)": -32.6, "r²SCAN-D4": -38.0}, {"member": "MoCl5 + Si(OH)(NH2)3 → Mo(OSi(NH2)3)Cl4 + HCl", "note": "In the product the new group has bent back and binds the metal again (Mo–N 2.29 Å, order 0.47), which lowers its enthalpy and entropy. A surface may not allow that, unless it's by a neighbouring group of the site itself. Its own record has other doubts.", "ωB97M-V": -100.2, "PW6B95-D3(BJ)": -88.5, "PBE0-D3(BJ)": -86.9, "r²SCAN-D4": -90.1}, {"member": "MoF6 + Si(OH)(NH2)3 → Mo(OSi(NH2)3)F5 + HF", "ωB97M-V": -39.5, "PW6B95-D3(BJ)": -47.4, "PBE0-D3(BJ)": -44.1, "r²SCAN-D4": -33.0}, {"member": "MoH2Cp2 + Si(OH)(NH2)3 → MoH(OSi(NH2)3)Cp2 + H2 (Cp is cyclopentadienyl, C5H5)", "ωB97M-V": 20.7, "PW6B95-D3(BJ)": 14.5, "PBE0-D3(BJ)": 27.4, "r²SCAN-D4": 10.6}, {"member": "MoH2Cp2 + Si(OH)(NH2)3 → MoH2(OSi(NH2)3)Cp + CpH (Cp is cyclopentadienyl, C5H5)", "note": "Its own record has doubts.", "ωB97M-V": 131.8, "PW6B95-D3(BJ)": 139.6, "PBE0-D3(BJ)": 138.8, "r²SCAN-D4": 121.7}, {"member": "MoO2Br2 + Si(OH)(NH2)3 → MoO2(OSi(NH2)3)Br + HBr", "note": "In the product the new group has bent back and binds the metal again (Mo–N 2.51 Å, order 0.29), which lowers its enthalpy and entropy. A surface may not allow that, unless it's by a neighbouring group of the site itself.", "ωB97M-V": -12.7, "PW6B95-D3(BJ)": -8.4, "PBE0-D3(BJ)": -6.7, "r²SCAN-D4": -8.6}, {"member": "MoOF4 + Si(OH)(NH2)3 → MoO(OSi(NH2)3)F3 + HF", "note": "In the product the new group has bent back and binds the metal again (Mo–N 2.51 Å, order 0.32), which lowers its enthalpy and entropy. A surface may not allow that, unless it's by a neighbouring group of the site itself.", "ωB97M-V": -43.1, "PW6B95-D3(BJ)": -48.7, "PBE0-D3(BJ)": -45.4, "r²SCAN-D4": -38.3}, {"member": "Ru(C2H5)Cp(CO)2 + Si(OH)(NH2)3 → Ru(OSi(NH2)3)(C2H5)(CO)2 + CpH (Cp is cyclopentadienyl, C5H5)", "note": "In the product the new group has bent back and binds the metal again (Ru–N 2.17 Å, order 0.39), which lowers its enthalpy and entropy. A surface may not allow that, unless it's by a neighbouring group of the site itself. Its own record has other doubts.", "ωB97M-V": 100.0, "PW6B95-D3(BJ)": 95.0, "PBE0-D3(BJ)": 94.0, "r²SCAN-D4": 76.8}, {"member": "Ru(C2H5)Cp(CO)2 + Si(OH)(NH2)3 → Ru(OSi(NH2)3)Cp(CO)2 + C2H6 (Cp is cyclopentadienyl, C5H5)", "ωB97M-V": -3.1, "PW6B95-D3(BJ)": -5.4, "PBE0-D3(BJ)": 6.1, "r²SCAN-D4": -3.2}, {"member": "Ru(EtCp)(dmpd) + Si(OH)(NH2)3 → Ru(OSi(NH2)3)(EtCp) + Hdmpd (dmpd is 2,4-dimethylpentadienyl, C7H11) (EtCp is ethylcyclopentadienyl, C7H9)", "note": "In the product the new group has bent back and binds the metal again (Ru–N 2.20 Å, order 0.39), which lowers its enthalpy and entropy. A surface may not allow that, unless it's by a neighbouring group of the site itself. Its own record has other doubts.", "ωB97M-V": 114.0, "PW6B95-D3(BJ)": 112.0, "PBE0-D3(BJ)": 122.0, "r²SCAN-D4": 116.9}, {"member": "Ru(EtCp)(dmpd) + Si(OH)(NH2)3 → Ru(OSi(NH2)3)(dmpd) + EtCpH (dmpd is 2,4-dimethylpentadienyl, C7H11) (EtCp is ethylcyclopentadienyl, C7H9)", "note": "In the product the new group has bent back and binds the metal again (Ru–N 2.19 Å, order 0.38), which lowers its enthalpy and entropy. A surface may not allow that, unless it's by a neighbouring group of the site itself. Its own record has other doubts.", "ωB97M-V": 161.9, "PW6B95-D3(BJ)": 160.6, "PBE0-D3(BJ)": 159.1, "r²SCAN-D4": 143.7}, {"member": "Ru(EtCp)2 + Si(OH)(NH2)3 → Ru(OSi(NH2)3)(EtCp) + EtCpH (EtCp is ethylcyclopentadienyl, C7H9)", "note": "In the product the new group has bent back and binds the metal again (Ru–N 2.20 Å, order 0.39), which lowers its enthalpy and entropy. A surface may not allow that, unless it's by a neighbouring group of the site itself. Its own record has other doubts.", "ωB97M-V": 199.8, "PW6B95-D3(BJ)": 201.7, "PBE0-D3(BJ)": 201.1, "r²SCAN-D4": 188.6}, {"member": "Ru(cyclo[CHCHCHCHN])(EtCp) + Si(OH)(NH2)3 → Ru(OSi(NH2)3)(EtCp) + cyclo[CHCHCHCHNH] (EtCp is ethylcyclopentadienyl, C7H9)", "note": "In the product the new group has bent back and binds the metal again (Ru–N 2.20 Å, order 0.39), which lowers its enthalpy and entropy. A surface may not allow that, unless it's by a neighbouring group of the site itself. Its own record has other doubts.", "ωB97M-V": 102.1, "PW6B95-D3(BJ)": 101.0, "PBE0-D3(BJ)": 98.1, "r²SCAN-D4": 89.6}, {"member": "Ru(cyclo[CHCHCHCHN])(EtCp) + Si(OH)(NH2)3 → Ru(cyclo[CHCHCHCHN])(OSi(NH2)3) + EtCpH (EtCp is ethylcyclopentadienyl, C7H9)", "note": "In the product the new group has bent back and binds the metal again (Ru–N 2.18 Å, order 0.42), which lowers its enthalpy and entropy. A surface may not allow that, unless it's by a neighbouring group of the site itself. Its own record has other doubts.", "ωB97M-V": 200.9, "PW6B95-D3(BJ)": 202.4, "PBE0-D3(BJ)": 201.2, "r²SCAN-D4": 188.6}, {"member": "Ru(dmpd)2 + Si(OH)(NH2)3 → Ru(OSi(NH2)3)(dmpd) + Hdmpd (dmpd is 2,4-dimethylpentadienyl, C7H11)", "note": "In the product the new group has bent back and binds the metal again (Ru–N 2.19 Å, order 0.38), which lowers its enthalpy and entropy. A surface may not allow that, unless it's by a neighbouring group of the site itself.", "ωB97M-V": 85.1, "PW6B95-D3(BJ)": 82.7, "PBE0-D3(BJ)": 88.7, "r²SCAN-D4": 81.2}, {"member": "RuCp2 + Si(OH)(NH2)3 → Ru(OSi(NH2)3)Cp + CpH (Cp is cyclopentadienyl, C5H5)", "note": "In the product the new group has bent back and binds the metal again (Ru–N 2.19 Å, order 0.39), which lowers its enthalpy and entropy. A surface may not allow that, unless it's by a neighbouring group of the site itself. Its own record has other doubts.", "ωB97M-V": 201.1, "PW6B95-D3(BJ)": 204.7, "PBE0-D3(BJ)": 204.1, "r²SCAN-D4": 192.8}, {"member": "Si(CH3)2(N(CH3)2)2 + Si(OH)(NH2)3 → Si(CH3)2(N(CH3)2)(OSi(NH2)3) + HN(CH3)2", "note": "Its own record has doubts.", "ωB97M-V": -68.1, "PW6B95-D3(BJ)": -69.6, "PBE0-D3(BJ)": -66.1, "r²SCAN-D4": -70.2}, {"member": "Si(CH3)3(N(CH3)2) + Si(OH)(NH2)3 → Si(CH3)3(OSi(NH2)3) + HN(CH3)2", "ωB97M-V": -69.2, "PW6B95-D3(BJ)": -72.7, "PBE0-D3(BJ)": -67.5, "r²SCAN-D4": -71.6}, {"member": "Si(CH3)3(NHSi(CH3)3) + Si(OH)(NH2)3 → Si(CH3)3(OSi(NH2)3) + Si(CH3)3(NH2)", "ωB97M-V": -54.2, "PW6B95-D3(BJ)": -54.7, "PBE0-D3(BJ)": -51.0, "r²SCAN-D4": -56.5}, {"member": "Si(CH3)3(OCH3) + Si(OH)(NH2)3 → Si(CH3)3(OSi(NH2)3) + CH3OH", "ωB97M-V": -19.2, "PW6B95-D3(BJ)": -21.5, "PBE0-D3(BJ)": -20.4, "r²SCAN-D4": -18.7}, {"member": "Si(OCH3)3(CH2CH2CH3) + Si(OH)(NH2)3 → Si(NH2)3(OSi(OCH3)2(CH2CH2CH3)) + CH3OH", "ωB97M-V": -27.1, "PW6B95-D3(BJ)": -29.2, "PBE0-D3(BJ)": -29.1, "r²SCAN-D4": -26.9}, {"member": "SiCl(CH3)3 + Si(OH)(NH2)3 → Si(CH3)3(OSi(NH2)3) + HCl", "ωB97M-V": -14.2, "PW6B95-D3(BJ)": -13.7, "PBE0-D3(BJ)": -8.5, "r²SCAN-D4": -12.6}, {"member": "SiCl3(CH2CH2CH3) + Si(OH)(NH2)3 → Si(NH2)3(OSiCl2(CH2CH2CH3)) + HCl", "note": "Its own record has doubts.", "ωB97M-V": -43.4, "PW6B95-D3(BJ)": -42.4, "PBE0-D3(BJ)": -37.8, "r²SCAN-D4": -41.8}, {"member": "Ti(N(CH3)2)4 + Si(OH)(NH2)3 → Ti(OSi(NH2)3)(N(CH3)2)3 + HN(CH3)2", "note": "Its own record has doubts.", "ωB97M-V": -84.3, "PW6B95-D3(BJ)": -84.4, "PBE0-D3(BJ)": -82.1, "r²SCAN-D4": -83.1}, {"member": "WCl5 + Si(OH)(NH2)3 → W(OSi(NH2)3)Cl4 + HCl", "note": "In the product the new group has bent back and binds the metal again (W–N 2.27 Å, order 0.49), which lowers its enthalpy and entropy. A surface may not allow that, unless it's by a neighbouring group of the site itself. Its own record has other doubts.", "ωB97M-V": -114.4, "PW6B95-D3(BJ)": -103.7, "PBE0-D3(BJ)": -101.9, "r²SCAN-D4": -103.0}, {"member": "WF6 + Si(OH)(NH2)3 → W(OSi(NH2)3)F5 + HF", "ωB97M-V": -29.7, "PW6B95-D3(BJ)": -36.9, "PBE0-D3(BJ)": -34.0, "r²SCAN-D4": -23.9}, {"member": "Zr(N(CH3)2)4 + Si(OH)(NH2)3 → Zr(OSi(NH2)3)(N(CH3)2)3 + HN(CH3)2", "note": "In the product the new group has bent back and binds the metal again (Zr–N 2.53 Å, order 0.28), which lowers its enthalpy and entropy. A surface may not allow that, unless it's by a neighbouring group of the site itself. Its own record has other doubts.", "ωB97M-V": -93.1, "PW6B95-D3(BJ)": -91.6, "PBE0-D3(BJ)": -84.8, "r²SCAN-D4": -84.2}], "agreement": {"margin": 4.0, "all methods": {"on_each_member's_sign": {"agree": 49, "disagree": 1, "too_close_to_tell": 1}, "on_each_pair's_order": {"agree": 1171, "disagree": 24, "too_close_to_tell": 80}}, "PW6B95-D3(BJ) against ωB97M-V": {"on_each_member's_sign": {"agree": 49, "disagree": 0, "too_close_to_tell": 2}, "on_each_pair's_order": {"agree": 1215, "disagree": 2, "too_close_to_tell": 58}, "mean_difference": 0.81, "mean_absolute_difference_as_percent_of_the_mean_size": 5.6, "mean_absolute_difference_in_changes_between_members_as_percent_of_their_mean_size": 5.7}, "PBE0-D3(BJ) against ωB97M-V": {"on_each_member's_sign": {"agree": 50, "disagree": 0, "too_close_to_tell": 1}, "on_each_pair's_order": {"agree": 1213, "disagree": 2, "too_close_to_tell": 60}, "mean_difference": 2.72, "mean_absolute_difference_as_percent_of_the_mean_size": 5.7, "mean_absolute_difference_in_changes_between_members_as_percent_of_their_mean_size": 4.9}, "r²SCAN-D4 against ωB97M-V": {"on_each_member's_sign": {"agree": 50, "disagree": 0, "too_close_to_tell": 1}, "on_each_pair's_order": {"agree": 1191, "disagree": 12, "too_close_to_tell": 72}, "mean_difference": -0.143, "mean_absolute_difference_as_percent_of_the_mean_size": 9.9, "mean_absolute_difference_in_changes_between_members_as_percent_of_their_mean_size": 10.5}}}, {"quantity": "the enthalpy of the fastest path's highest saddle over the free reactants at 298 K, in kJ/mol", "methods_and_checks": ["Single points in def2-TZVPD in PySCF, on ωB97X-D3(BJ) structures (or in a few cases ωB97X-V's) that the learned potential OrbMol-v2 proposed, with harmonic thermal terms. Each is one reaction of free molecules in the gas, which was listed by rule, and the pair may react faster in another way. Against measurements on small molecules, ωB97M-V missed three of our five marks. Its reaction enthalpies are off by 7 kJ/mol on average (8%) in 27 cases with no transition metal, which passed, and by 20 (24%) in 14 with one, which missed. Its 16 rates of abstraction are off threefold on average, which passed. Its 12 other rates are off twentyfold, and their changes between like cases by 106%, which missed. The worst are its only two of transition metals: Ti(NMe2)4 with NH3 is ten million times too slow, for no known reason, and Fe(CO)4 with H2, which changes spin, 20,000 times too fast. Its 20 activation energies are off by 7 kJ/mol (42%), which missed. In that order CCSD(T), which lacks that Ti case, is off by 6%, 16%, elevenfold, eightfold and 21%. Four more cases have no calculated rate. Nearly all the rates are of silanes and germanes, and none is of Mo, W, Ru, Rh or Ir, nor of an exchange between centres, a silylation, an addition to an oxo or a transfer of O. The second reactant is a small molecule that stands for one site of a surface, and its other groups only cap the bonds that would go on into the solid. It's free in the gas, so it lacks the solid's stiffness, crowding and neighbouring sites, and a cap that bends round and binds can set a value or a trend. Each molecule is taken as a monomer, though some dimerise, as many of Al's do. No site's model was checked against a measurement on a surface. So a small difference between two sites may be chance."], "members": [{"member": "Al(CH3)3 + Si(OH)(NH2)3 → Al(OSi(NH2)3)(CH3)2 + CH4", "note": "Its own record has doubts.", "ωB97M-V": -32.2, "PW6B95-D3(BJ)": -33.2, "PBE0-D3(BJ)": -41.3, "r²SCAN-D4": -49.6}, {"member": "Al(CH3CH(CH3)O)(CH3)2 + Si(OH)(NH2)3 → Al(CH3CH(CH3)O)(OSi(NH2)3)(CH3) + CH4", "note": "Its own record has doubts.", "ωB97M-V": -31.1, "PW6B95-D3(BJ)": -31.0, "PBE0-D3(BJ)": -41.2, "r²SCAN-D4": -49.5}, {"member": "Al(CH3CH(CH3)O)(CH3)2 + Si(OH)(NH2)3 → Al(OSi(NH2)3)(CH3)2 + CH3CH(CH3)OH", "note": "Its path has no saddle, so no barrier was found beyond the reaction's own enthalpy."}, {"member": "CoCp(CO)2 + Si(OH)(NH2)3 → Co(OSi(NH2)3)(CO)2 + CpH (Cp is cyclopentadienyl, C5H5) (Co(OSi(NH2)3)(CO)2 as a triplet)", "note": "The highest saddle is also held by another of the model's groups (Co–N 2.27 Å, order 0.29). Unless that is a neighbouring group of the site itself, a surface may not offer it, so the saddle may lie too low. Its own record has other doubts.", "ωB97M-V": 75.5, "PW6B95-D3(BJ)": 84.4, "PBE0-D3(BJ)": 73.4, "r²SCAN-D4": 107.5}, {"member": "CoCp2 + Si(OH)(NH2)3 → Co(OSi(NH2)3)Cp + CpH (Cp is cyclopentadienyl, C5H5) (Co(OSi(NH2)3)Cp as a quartet)", "note": "The highest saddle is also held by another of the model's groups (Co–N 2.15 Å, order 0.43). Unless that is a neighbouring group of the site itself, a surface may not offer it, so the saddle may lie too low. Its own record has other doubts.", "ωB97M-V": 43.2, "PW6B95-D3(BJ)": 52.7, "PBE0-D3(BJ)": 31.3, "r²SCAN-D4": 72.9}, {"member": "Hf(CH3)2Cp2 + Si(OH)(NH2)3 → Hf(OSi(NH2)3)(CH3)2Cp + CpH (Cp is cyclopentadienyl, C5H5)", "note": "Its own record has doubts.", "ωB97M-V": 62.2, "PW6B95-D3(BJ)": 67.9, "PBE0-D3(BJ)": 54.6, "r²SCAN-D4": 45.5}, {"member": "Hf(CH3)2Cp2 + Si(OH)(NH2)3 → Hf(OSi(NH2)3)(CH3)Cp2 + CH4 (Cp is cyclopentadienyl, C5H5)", "ωB97M-V": 9.0, "PW6B95-D3(BJ)": 2.0, "PBE0-D3(BJ)": 5.0, "r²SCAN-D4": 0.8}, {"member": "Hf(CH3O)(MeCp)2(CH3) + Si(OH)(NH2)3 → Hf(OSi(NH2)3)(CH3O)(MeCp)(CH3) + MeCpH (MeCp is methylcyclopentadienyl, C6H7)", "ωB97M-V": 44.0, "PW6B95-D3(BJ)": 51.8, "PBE0-D3(BJ)": 35.9, "r²SCAN-D4": 26.4}, {"member": "Hf(CH3O)(MeCp)2(CH3) + Si(OH)(NH2)3 → Hf(OSi(NH2)3)(CH3O)(MeCp)2 + CH4 (MeCp is methylcyclopentadienyl, C6H7)", "ωB97M-V": 20.3, "PW6B95-D3(BJ)": 17.3, "PBE0-D3(BJ)": 20.0, "r²SCAN-D4": 14.7}, {"member": "Hf(CH3O)(MeCp)2(CH3) + Si(OH)(NH2)3 → Hf(OSi(NH2)3)(MeCp)2(CH3) + CH3OH (MeCp is methylcyclopentadienyl, C6H7)", "note": "Its own record has doubts.", "ωB97M-V": -10.6, "PW6B95-D3(BJ)": -10.5, "PBE0-D3(BJ)": -11.1, "r²SCAN-D4": -11.6}, {"member": "Hf(CH3O)3Cp + Si(OH)(NH2)3 → Hf(OSi(NH2)3)(CH3O)2Cp + CH3OH (Cp is cyclopentadienyl, C5H5)", "note": "Its own record has doubts.", "ωB97M-V": -35.5, "PW6B95-D3(BJ)": -27.9, "PBE0-D3(BJ)": -34.7, "r²SCAN-D4": -38.5}, {"member": "Hf(CH3O)3Cp + Si(OH)(NH2)3 → Hf(OSi(NH2)3)(CH3O)3 + CpH (Cp is cyclopentadienyl, C5H5)", "note": "The highest saddle is also held by another of the model's groups (Hf–N 2.45 Å, order 0.35). Unless that is a neighbouring group of the site itself, a surface may not offer it, so the saddle may lie too low.", "ωB97M-V": 9.3, "PW6B95-D3(BJ)": 12.8, "PBE0-D3(BJ)": 3.8, "r²SCAN-D4": -7.3}, {"member": "Hf(MeCp)2(CH3)2 + Si(OH)(NH2)3 → Hf(OSi(NH2)3)(MeCp)(CH3)2 + MeCpH (MeCp is methylcyclopentadienyl, C6H7)", "note": "Its own record has doubts.", "ωB97M-V": 58.7, "PW6B95-D3(BJ)": 65.0, "PBE0-D3(BJ)": 50.1, "r²SCAN-D4": 41.2}, {"member": "Hf(MeCp)2(CH3)2 + Si(OH)(NH2)3 → Hf(OSi(NH2)3)(MeCp)2(CH3) + CH4 (MeCp is methylcyclopentadienyl, C6H7)", "ωB97M-V": 8.5, "PW6B95-D3(BJ)": 0.4, "PBE0-D3(BJ)": 4.3, "r²SCAN-D4": 1.6}, {"member": "Hf(N(CH3)2)3Cp + Si(OH)(NH2)3 → Hf(OSi(NH2)3)(N(CH3)2)2Cp + HN(CH3)2 (Cp is cyclopentadienyl, C5H5)", "note": "Its path has no saddle, so no barrier was found beyond the reaction's own enthalpy."}, {"member": "Hf(N(CH3)2)3Cp + Si(OH)(NH2)3 → Hf(OSi(NH2)3)(N(CH3)2)3 + CpH (Cp is cyclopentadienyl, C5H5)", "note": "The highest saddle is also held by another of the model's groups (Hf–N 2.49 Å, order 0.37). Unless that is a neighbouring group of the site itself, a surface may not offer it, so the saddle may lie too low.", "ωB97M-V": 18.4, "PW6B95-D3(BJ)": 18.6, "PBE0-D3(BJ)": 10.7, "r²SCAN-D4": 3.5}, {"member": "Hf(N(CH3)2)4 + Si(OH)(NH2)3 → Hf(OSi(NH2)3)(N(CH3)2)3 + HN(CH3)2", "note": "Its path has no saddle, so no barrier was found beyond the reaction's own enthalpy."}, {"member": "HfCl4 + Si(OH)(NH2)3 → Hf(OSi(NH2)3)Cl3 + HCl", "note": "The highest saddle is also held by another of the model's groups (Hf–N 2.39 Å, order 0.43). Unless that is a neighbouring group of the site itself, a surface may not offer it, so the saddle may lie too low. Its own record has other doubts.", "ωB97M-V": -55.2, "PW6B95-D3(BJ)": -51.6, "PBE0-D3(BJ)": -54.0, "r²SCAN-D4": -56.1}, {"member": "HfCp2Cl2 + Si(OH)(NH2)3 → Hf(OSi(NH2)3)Cp2Cl + HCl (Cp is cyclopentadienyl, C5H5)", "note": "Its own record has doubts.", "ωB97M-V": -8.7, "PW6B95-D3(BJ)": -6.7, "PBE0-D3(BJ)": -7.2, "r²SCAN-D4": -7.6}, {"member": "HfCp2Cl2 + Si(OH)(NH2)3 → Hf(OSi(NH2)3)CpCl2 + CpH (Cp is cyclopentadienyl, C5H5)", "note": "The highest saddle is also held by another of the model's groups (Hf–N 2.32 Å, order 0.60). Unless that is a neighbouring group of the site itself, a surface may not offer it, so the saddle may lie too low.", "ωB97M-V": 28.5, "PW6B95-D3(BJ)": 26.5, "PBE0-D3(BJ)": 26.2, "r²SCAN-D4": 15.3}, {"member": "HfCpCl3 + Si(OH)(NH2)3 → Hf(OSi(NH2)3)Cl3 + CpH (Cp is cyclopentadienyl, C5H5)", "note": "The highest saddle is also held by another of the model's groups (Hf–N 2.40 Å, order 0.44). Unless that is a neighbouring group of the site itself, a surface may not offer it, so the saddle may lie too low.", "ωB97M-V": 15.3, "PW6B95-D3(BJ)": 17.8, "PBE0-D3(BJ)": 9.0, "r²SCAN-D4": -0.2}, {"member": "HfCpCl3 + Si(OH)(NH2)3 → Hf(OSi(NH2)3)CpCl2 + HCl (Cp is cyclopentadienyl, C5H5)", "note": "The highest saddle is also held by another of the model's groups (Hf–N 2.37 Å, order 0.45). Unless that is a neighbouring group of the site itself, a surface may not offer it, so the saddle may lie too low. Its own record has other doubts.", "ωB97M-V": -34.3, "PW6B95-D3(BJ)": -36.8, "PBE0-D3(BJ)": -32.8, "r²SCAN-D4": -34.8}, {"member": "HfI4 + Si(OH)(NH2)3 → Hf(OSi(NH2)3)I3 + HI", "note": "The highest saddle is also held by another of the model's groups (Hf–N 2.37 Å, order 0.47). Unless that is a neighbouring group of the site itself, a surface may not offer it, so the saddle may lie too low. Its own record has other doubts.", "ωB97M-V": -53.0, "PW6B95-D3(BJ)": -51.9, "PBE0-D3(BJ)": -50.6, "r²SCAN-D4": -47.2}, {"member": "Mo(MeCp)(CO)2(NO) + Si(OH)(NH2)3 → Mo(OSi(NH2)3)(CO)2(NO) + MeCpH (MeCp is methylcyclopentadienyl, C6H7)", "note": "The highest saddle is also held by another of the model's groups (Mo–N 2.29 Å, order 0.40). Unless that is a neighbouring group of the site itself, a surface may not offer it, so the saddle may lie too low. Its own record has other doubts.", "ωB97M-V": 67.2, "PW6B95-D3(BJ)": 64.0, "PBE0-D3(BJ)": 52.6, "r²SCAN-D4": 39.8}, {"member": "MoCl5 + Si(OH)(NH2)3 → Mo(OSi(NH2)3)Cl4 + HCl", "note": "The highest saddle is also held by another of the model's groups (Mo–N 2.23 Å, order 0.61). Unless that is a neighbouring group of the site itself, a surface may not offer it, so the saddle may lie too low. Its own record has other doubts.", "ωB97M-V": -39.7, "PW6B95-D3(BJ)": -34.7, "PBE0-D3(BJ)": -35.9, "r²SCAN-D4": -40.4}, {"member": "MoF6 + Si(OH)(NH2)3 → Mo(OSi(NH2)3)F5 + HF", "ωB97M-V": 35.5, "PW6B95-D3(BJ)": 32.4, "PBE0-D3(BJ)": 34.5, "r²SCAN-D4": 24.8}, {"member": "MoH2Cp2 + Si(OH)(NH2)3 → MoH(OSi(NH2)3)Cp2 + H2 (Cp is cyclopentadienyl, C5H5)", "ωB97M-V": 194.2, "PW6B95-D3(BJ)": 187.2, "PBE0-D3(BJ)": 195.0, "r²SCAN-D4": 183.4}, {"member": "MoH2Cp2 + Si(OH)(NH2)3 → MoH2(OSi(NH2)3)Cp + CpH (Cp is cyclopentadienyl, C5H5)", "note": "The highest saddle is also held by another of the model's groups (Mo–N 2.31 Å, order 0.40). Unless that is a neighbouring group of the site itself, a surface may not offer it, so the saddle may lie too low. Its own record has other doubts.", "ωB97M-V": 152.9, "PW6B95-D3(BJ)": 150.7, "PBE0-D3(BJ)": 144.6, "r²SCAN-D4": 129.5}, {"member": "MoO2Br2 + Si(OH)(NH2)3 → MoO2(OSi(NH2)3)Br + HBr", "note": "The highest saddle is also held by another of the model's groups (Mo–N 2.24 Å, order 0.51). Unless that is a neighbouring group of the site itself, a surface may not offer it, so the saddle may lie too low.", "ωB97M-V": -7.7, "PW6B95-D3(BJ)": -5.4, "PBE0-D3(BJ)": -12.8, "r²SCAN-D4": -16.0}, {"member": "MoOF4 + Si(OH)(NH2)3 → MoO(OSi(NH2)3)F3 + HF", "ωB97M-V": -4.4, "PW6B95-D3(BJ)": -3.9, "PBE0-D3(BJ)": -7.4, "r²SCAN-D4": -12.5}, {"member": "Ru(C2H5)Cp(CO)2 + Si(OH)(NH2)3 → Ru(OSi(NH2)3)(C2H5)(CO)2 + CpH (Cp is cyclopentadienyl, C5H5)", "note": "The highest saddle is also held by another of the model's groups (Ru–N 2.17 Å, order 0.39). Unless that is a neighbouring group of the site itself, a surface may not offer it, so the saddle may lie too low. Its own record has other doubts.", "ωB97M-V": 78.8, "PW6B95-D3(BJ)": 76.2, "PBE0-D3(BJ)": 64.2, "r²SCAN-D4": 48.1}, {"member": "Ru(C2H5)Cp(CO)2 + Si(OH)(NH2)3 → Ru(OSi(NH2)3)Cp(CO)2 + C2H6 (Cp is cyclopentadienyl, C5H5)", "note": "The highest saddle is also held by another of the model's groups (Ru–N 2.17 Å, order 0.42). Unless that is a neighbouring group of the site itself, a surface may not offer it, so the saddle may lie too low.", "ωB97M-V": 153.3, "PW6B95-D3(BJ)": 152.7, "PBE0-D3(BJ)": 137.4, "r²SCAN-D4": 128.0}, {"member": "Ru(EtCp)(dmpd) + Si(OH)(NH2)3 → Ru(OSi(NH2)3)(EtCp) + Hdmpd (dmpd is 2,4-dimethylpentadienyl, C7H11) (EtCp is ethylcyclopentadienyl, C7H9)", "note": "Its own record has doubts.", "ωB97M-V": 78.8, "PW6B95-D3(BJ)": 75.4, "PBE0-D3(BJ)": 68.7, "r²SCAN-D4": 51.6}, {"member": "Ru(EtCp)(dmpd) + Si(OH)(NH2)3 → Ru(OSi(NH2)3)(dmpd) + EtCpH (dmpd is 2,4-dimethylpentadienyl, C7H11) (EtCp is ethylcyclopentadienyl, C7H9)", "note": "The highest saddle is also held by another of the model's groups (Ru–N 2.16 Å, order 0.44). Unless that is a neighbouring group of the site itself, a surface may not offer it, so the saddle may lie too low. Its own record has other doubts.", "ωB97M-V": 126.6, "PW6B95-D3(BJ)": 126.5, "PBE0-D3(BJ)": 116.5, "r²SCAN-D4": 99.6}, {"member": "Ru(EtCp)2 + Si(OH)(NH2)3 → Ru(OSi(NH2)3)(EtCp) + EtCpH (EtCp is ethylcyclopentadienyl, C7H9)", "note": "The highest saddle is also held by another of the model's groups (Ru–N 2.18 Å, order 0.42). Unless that is a neighbouring group of the site itself, a surface may not offer it, so the saddle may lie too low. Its own record has other doubts.", "ωB97M-V": 165.2, "PW6B95-D3(BJ)": 169.1, "PBE0-D3(BJ)": 154.9, "r²SCAN-D4": 141.4}, {"member": "Ru(cyclo[CHCHCHCHN])(EtCp) + Si(OH)(NH2)3 → Ru(OSi(NH2)3)(EtCp) + cyclo[CHCHCHCHNH] (EtCp is ethylcyclopentadienyl, C7H9)", "note": "The highest saddle is also held by another of the model's groups (Ru–N 2.19 Å, order 0.41). Unless that is a neighbouring group of the site itself, a surface may not offer it, so the saddle may lie too low. Its own record has other doubts.", "ωB97M-V": 72.2, "PW6B95-D3(BJ)": 78.3, "PBE0-D3(BJ)": 66.5, "r²SCAN-D4": 59.2}, {"member": "Ru(cyclo[CHCHCHCHN])(EtCp) + Si(OH)(NH2)3 → Ru(cyclo[CHCHCHCHN])(OSi(NH2)3) + EtCpH (EtCp is ethylcyclopentadienyl, C7H9)", "note": "The highest saddle is also held by another of the model's groups (Ru–N 2.16 Å, order 0.46). Unless that is a neighbouring group of the site itself, a surface may not offer it, so the saddle may lie too low. Its own record has other doubts.", "ωB97M-V": 165.9, "PW6B95-D3(BJ)": 170.3, "PBE0-D3(BJ)": 153.8, "r²SCAN-D4": 139.6}, {"member": "Ru(dmpd)2 + Si(OH)(NH2)3 → Ru(OSi(NH2)3)(dmpd) + Hdmpd (dmpd is 2,4-dimethylpentadienyl, C7H11)", "ωB97M-V": 63.6, "PW6B95-D3(BJ)": 61.5, "PBE0-D3(BJ)": 52.3, "r²SCAN-D4": 33.9}, {"member": "RuCp2 + Si(OH)(NH2)3 → Ru(OSi(NH2)3)Cp + CpH (Cp is cyclopentadienyl, C5H5)", "note": "The highest saddle is also held by another of the model's groups (Ru–N 2.18 Å, order 0.41). Unless that is a neighbouring group of the site itself, a surface may not offer it, so the saddle may lie too low. Its own record has other doubts.", "ωB97M-V": 170.0, "PW6B95-D3(BJ)": 174.9, "PBE0-D3(BJ)": 159.6, "r²SCAN-D4": 144.9}, {"member": "Si(CH3)2(N(CH3)2)2 + Si(OH)(NH2)3 → Si(CH3)2(N(CH3)2)(OSi(NH2)3) + HN(CH3)2", "note": "Its own record has doubts.", "ωB97M-V": 52.3, "PW6B95-D3(BJ)": 53.1, "PBE0-D3(BJ)": 53.6, "r²SCAN-D4": 51.7}, {"member": "Si(CH3)3(N(CH3)2) + Si(OH)(NH2)3 → Si(CH3)3(OSi(NH2)3) + HN(CH3)2", "ωB97M-V": 51.3, "PW6B95-D3(BJ)": 53.1, "PBE0-D3(BJ)": 50.5, "r²SCAN-D4": 48.7}, {"member": "Si(CH3)3(NHSi(CH3)3) + Si(OH)(NH2)3 → Si(CH3)3(OSi(NH2)3) + Si(CH3)3(NH2)", "ωB97M-V": 84.0, "PW6B95-D3(BJ)": 83.2, "PBE0-D3(BJ)": 79.9, "r²SCAN-D4": 80.0}, {"member": "Si(CH3)3(OCH3) + Si(OH)(NH2)3 → Si(CH3)3(OSi(NH2)3) + CH3OH", "ωB97M-V": 104.0, "PW6B95-D3(BJ)": 105.2, "PBE0-D3(BJ)": 101.5, "r²SCAN-D4": 99.7}, {"member": "Si(OCH3)3(CH2CH2CH3) + Si(OH)(NH2)3 → Si(NH2)3(OSi(OCH3)2(CH2CH2CH3)) + CH3OH", "ωB97M-V": 68.4, "PW6B95-D3(BJ)": 70.5, "PBE0-D3(BJ)": 66.0, "r²SCAN-D4": 62.0}, {"member": "SiCl(CH3)3 + Si(OH)(NH2)3 → Si(CH3)3(OSi(NH2)3) + HCl", "ωB97M-V": 86.3, "PW6B95-D3(BJ)": 86.4, "PBE0-D3(BJ)": 89.2, "r²SCAN-D4": 89.3}, {"member": "SiCl3(CH2CH2CH3) + Si(OH)(NH2)3 → Si(NH2)3(OSiCl2(CH2CH2CH3)) + HCl", "note": "Its own record has doubts.", "ωB97M-V": 35.1, "PW6B95-D3(BJ)": 35.8, "PBE0-D3(BJ)": 33.5, "r²SCAN-D4": 34.1}, {"member": "Ti(N(CH3)2)4 + Si(OH)(NH2)3 → Ti(OSi(NH2)3)(N(CH3)2)3 + HN(CH3)2", "note": "Its own record has doubts.", "ωB97M-V": -21.7, "PW6B95-D3(BJ)": -22.4, "PBE0-D3(BJ)": -23.6, "r²SCAN-D4": -27.5}, {"member": "WCl5 + Si(OH)(NH2)3 → W(OSi(NH2)3)Cl4 + HCl", "note": "Its own record has doubts.", "ωB97M-V": -29.0, "PW6B95-D3(BJ)": -26.1, "PBE0-D3(BJ)": -31.3, "r²SCAN-D4": -35.5}, {"member": "WF6 + Si(OH)(NH2)3 → W(OSi(NH2)3)F5 + HF", "ωB97M-V": 42.9, "PW6B95-D3(BJ)": 40.4, "PBE0-D3(BJ)": 42.0, "r²SCAN-D4": 33.6}], "agreement": {"margin": 4.0, "all methods": {"on_each_member's_sign": {"agree": 40, "disagree": 1, "too_close_to_tell": 5}, "on_each_pair's_order": {"agree": 936, "disagree": 39, "too_close_to_tell": 60}}, "PW6B95-D3(BJ) against ωB97M-V": {"on_each_member's_sign": {"agree": 43, "disagree": 0, "too_close_to_tell": 3}, "on_each_pair's_order": {"agree": 981, "disagree": 0, "too_close_to_tell": 54}, "mean_difference": 0.95, "mean_absolute_difference_as_percent_of_the_mean_size": 5.3, "mean_absolute_difference_in_changes_between_members_as_percent_of_their_mean_size": 6.3}, "PBE0-D3(BJ) against ωB97M-V": {"on_each_member's_sign": {"agree": 45, "disagree": 0, "too_close_to_tell": 1}, "on_each_pair's_order": {"agree": 973, "disagree": 3, "too_close_to_tell": 59}, "mean_difference": -4.81, "mean_absolute_difference_as_percent_of_the_mean_size": 9.0, "mean_absolute_difference_in_changes_between_members_as_percent_of_their_mean_size": 8.2}, "r²SCAN-D4 against ωB97M-V": {"on_each_member's_sign": {"agree": 41, "disagree": 1, "too_close_to_tell": 4}, "on_each_pair's_order": {"agree": 944, "disagree": 32, "too_close_to_tell": 59}, "mean_difference": -10.0, "mean_absolute_difference_as_percent_of_the_mean_size": 21.5, "mean_absolute_difference_in_changes_between_members_as_percent_of_their_mean_size": 19.4}}}]}